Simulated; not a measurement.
{"series": "Thermal ALD on NiSi(111) with Si2Cl6 and then H2", "what_changes": "the metal's precursor", "about": "These values are gathered from the members' own records, and the series may have further members that aren't given here. A pair of members is compared in the methods that have both. The methods disagree on it if two put it in opposite orders, each by more than any stated margin, and it's otherwise too close to tell if one is within that margin. Signs are counted likewise. A percentage is null where the mean size is within the margin. Agreement between methods doesn't show that they're right.", "quantities": [{"quantity": "the lowest temperature at which the precursor by itself goes on depositing its metal, or a carbide, nitride, oxide or phosphide of it, in K", "methods_and_checks": ["Our own mean-field simulations of thermal ALD on one face of the film, every 25 °C from 50 to 650 °C, with rate constants from plane-wave DFT: rev-vdW-DF2's structures and vibrations, and each functional's single points. Doses are 10 Pa of the precursor for 2 s and 100 Pa of each co-reactant for 10 s. optB88-vdW is close kin to rev-vdW-DF2, and RPBE has no dispersion, which can give a molecule a false barrier to landing. The model has only the film's own surface and buries free carbon only where a quantity says so, so it can miss the decomposition that ends a real window. It assumes that by-products never return, so that an uphill cycle can run, that a dose of Si or B limits itself, and that just one layer of a compound film can react in a cycle, and mixes freely. It also assumes that H and a co-reactant's own species don't crowd the precursor's, though in DFT's layers they do. Many windows rest on that, so a note gives rev-vdW-DF2's value with shared crowding where it differs. Each cycle has its own list of steps, whose choice can change a carbon-bearing precursor's growth hundreds of times, and decide whether there is any. A full layer can jam, since a step's products need their whole size in it, which can give a false lack of growth. Growth can be very sensitive to those sizes: making one residue 7% smaller cut one cycle's a hundredfold, and giving fragments that differ only in H their own sizes, in place of one, moved some onsets by over 200 K, in several functionals alike. Growth counts as the film's where it's near its composition, the precursor doesn't go on depositing with its residues, and no one foreign solid stays favoured, with over one atom a nm² of its foreign elements on the face, through all the doses (in unlimited growth, the precursor's) of the last cycle, or of most of the last ones where they swing. One usually is after some dose, so a real film may be impure. Growth doesn't count as self-limited where a longer dose of the precursor, or of a co-reactant with Al or Zn, was found to raise the deposit steeply, to several layers. All four functionals put every checked deposition from a halide, a carbonyl or RuO4 too far uphill, by about half of its enthalpy's mean size, so a lack of growth, or etching, may be false even where they agree. This model missed our pass mark against published processes (70% of each outcome right, and temperatures within 50 K, better than guessing their median and 75% in order). So did an earlier version, whose cases guided its changes. It ran at its own doses, on flat faces, and is fitted to no case, but wasn't built blind to any. Growth counted, self-limited or not, at any temperature that the paper tried, unless one foreign solid stayed favoured. The figures are rev-vdW-DF2's. Its new cases are too few for a pass. Of 6 processes that grew the metal, it grew it in 3, but all of those are just old cases with one more dose. In 6 that grew an oxide or a nitride, it grew no metal, but nothing else either. For 7 precursors, its temperatures of decomposition were a mean 219 K from the published ones (42% of the absolute temperature; +162 K with its sign), or 120 K (23%; +40 K) if their carbon can become graphite, against 85 K for guessing their median. Many of the published ones are only upper bounds, and one is disputed. On the old cases, which are no test of the changes, it grew the metal in 19 of the 24 that did (RPBE in 4, and rev-vdW-DF2 in 2 if every adsorbate crowds every other), and wrongly in 3 of the 11 that didn't. It was off by 78 K (16%; +58 K) in 18 lowest reported temperatures of growth, against 47 K for guessing, and by 267 K (50%; +255 K) in 8 of decomposition, or 126 K (24%; +37 K) with graphite, against 86 K. Temperatures outside 50 to 650 °C count as those ends, and without graphite 9 of the 15 precursors didn't decompose below 650 °C. Most of the processes that grew the metal burn the ligands of Ru, Rh or Ir, and none confirms the model's growth from a chloride, or of a silicide or an aluminide. The model also missed our pass mark on published processes for Co, Cu, Ni, Pt, W and four nitrides, with no silicide or aluminide among them. They were listed beforehand, but the model was then changed after runs on closely related cycles, and a few weren't calculated. In rev-vdW-DF2 it grew the metal in 13 of 15 that did (7 if every adsorbate crowds every other, and 4 in RPBE), though two of those were only a Cu precursor's own decomposition. The count stayed at 13 until more of nitrogen's steps were added, which made it 14, but that came after these results had been seen, so the gain is no test. It grew the metal in just 2 of 12 more that had been set aside as poorer tests. It grew a conducting nitride in 2 of 10 that did, and only from 450 °C. Of 28 that gave an oxide, another nitride or nothing, it wrongly grew the conductor in 11 (4 with that crowding), and nothing in 14. With O₂ or O₃ as the only co-reactant, all 12 processes of Co, Cu, Ni and W really gave oxides, but it gave the metal in 7. It was off by a mean 122 K (23% of the absolute temperature; +89 K with its sign) in 11 lowest reported temperatures of growth, most of all on the nitrides, against 79 K for guessing their median. In 11 temperatures of decomposition, many only bounds and none on Cu or Ni, it was off by 264 K (51%; +264 K), or 135 K (26%; +84 K) with graphite, against 66 K. Those figures count as 650 °C the 2 that didn't grow below that, and the 7 that didn't decompose (1 with graphite)."], "members": [{"member": "Ni(CH2CHCH2)2", "note": "With shared crowding, 673 K. Any metal from the precursor by itself grows at this compound face's rates, though it would soon cover the face, so such growth may be false. The precursor's carbon has no sink in the model's main runs, so any that stays shuts the face, and limits the growth by assumption. A lack of deposition by the precursor alone, or a window's upper end, is therefore no sign that it's stable. In the other limit, if its carbon can also become graphite with no barrier, which may be too easy, the precursor alone first goes on depositing at 325 °C in rev-vdW-DF2. Only bare C atoms and chains become graphite, so any other fragments can jam the face, and delay that by over 100 K.", "rev-vdW-DF2": 573.0, "RPBE": 648.0}, {"member": "Ni(CH2CHCH2)Cp", "note": "No temperature can be given in rev-vdW-DF2, r²SCAN+rVV10, optB88-vdW and RPBE. The precursor's carbon has no sink in the model's main runs, so any that stays shuts the face, and limits the growth by assumption. A lack of deposition by the precursor alone, or a window's upper end, is therefore no sign that it's stable. In the other limit, if its carbon can also become graphite with no barrier, which may be too easy, the precursor alone still stops up to 650 °C in rev-vdW-DF2. Other residues, or fragments that don't reach bare C, can still shut the face, so that is no sign of stability either."}, {"member": "Ni(CO)4", "note": "No temperature can be given in RPBE. Any metal from the precursor by itself grows at this compound face's rates, though it would soon cover the face, so such growth may be false. The precursor's carbon has no sink in the model's main runs, so any that stays shuts the face, and limits the growth by assumption. A lack of deposition by the precursor alone, or a window's upper end, is therefore no sign that it's stable. In the other limit, if its carbon can also become graphite with no barrier, which may be too easy, the precursor alone first goes on depositing at 250 °C in rev-vdW-DF2. Only bare C atoms and chains become graphite, so any other fragments can jam the face, and delay that by over 100 K.", "rev-vdW-DF2": 523.0, "r²SCAN+rVV10": 548.0, "optB88-vdW": 548.0}, {"member": "Ni(EtCp)2", "note": "No temperature can be given in RPBE. With shared crowding, none. Any metal from the precursor by itself grows at this compound face's rates, though it would soon cover the face, so such growth may be false. The precursor's carbon has no sink in the model's main runs, so any that stays shuts the face, and limits the growth by assumption. A lack of deposition by the precursor alone, or a window's upper end, is therefore no sign that it's stable. In the other limit, if its carbon can also become graphite with no barrier, which may be too easy, the precursor alone first goes on depositing at 325 °C in rev-vdW-DF2. Only bare C atoms and chains become graphite, so any other fragments can jam the face, and delay that by over 100 K.", "r²SCAN+rVV10": 698.0, "optB88-vdW": 573.0}, {"member": "Ni(Me-amd)2", "note": "With shared crowding, 448 K. Any metal from the precursor by itself grows at this compound face's rates, though it would soon cover the face, so such growth may be false. As the precursor lands, a ligand already lets go of much of its hold on the metal, so its binding includes that, and its first barriers aren't those of the whole molecule. Whether a search finds such a form is partly chance, and can make similar precursors' binding differ by over 2 eV. The precursor's carbon has no sink in the model's main runs, so any that stays shuts the face, and limits the growth by assumption. A lack of deposition by the precursor alone, or a window's upper end, is therefore no sign that it's stable. In the other limit, if its carbon can also become graphite with no barrier, which may be too easy, the precursor alone first goes on depositing at 150 °C in rev-vdW-DF2. Only bare C atoms and chains become graphite, so any other fragments can jam the face, and delay that by over 100 K.", "rev-vdW-DF2": 423.0, "r²SCAN+rVV10": 423.0, "optB88-vdW": 448.0, "RPBE": 523.0}, {"member": "Ni(PF3)4", "note": "None up to 923 K in rev-vdW-DF2, r²SCAN+rVV10, optB88-vdW and RPBE."}, {"member": "Ni(acac)2", "note": "No temperature can be given in rev-vdW-DF2, r²SCAN+rVV10 and RPBE. With shared crowding, 823 K. Any metal from the precursor by itself grows at this compound face's rates, though it would soon cover the face, so such growth may be false. The precursor's carbon has no sink in the model's main runs, so any that stays shuts the face, and limits the growth by assumption. A lack of deposition by the precursor alone, or a window's upper end, is therefore no sign that it's stable. In the other limit, if its carbon can also become graphite with no barrier, which may be too easy, the precursor alone still stops up to 650 °C in rev-vdW-DF2. Other residues, or fragments that don't reach bare C, can still shut the face, so that is no sign of stability either. Near or below the simulated amounts of O*, DFT's layers rebuild the face or react, so their saturation is unsure, and a real face may go on reacting.", "optB88-vdW": 923.0}, {"member": "Ni(dmap)2", "note": "No temperature can be given in rev-vdW-DF2, r²SCAN+rVV10, optB88-vdW and RPBE. As the precursor lands, a ligand already lets go of much of its hold on the metal, so its binding includes that, and its first barriers aren't those of the whole molecule. Whether a search finds such a form is partly chance, and can make similar precursors' binding differ by over 2 eV. The precursor's carbon has no sink in the model's main runs, so any that stays shuts the face, and limits the growth by assumption. A lack of deposition by the precursor alone, or a window's upper end, is therefore no sign that it's stable. In the other limit, if its carbon can also become graphite with no barrier, which may be too easy, the precursor alone still stops up to 650 °C in rev-vdW-DF2. Other residues, or fragments that don't reach bare C, can still shut the face, so that is no sign of stability either. Near or below the simulated amounts of O*, DFT's layers rebuild the face or react, so their saturation is unsure, and a real face may go on reacting."}, {"member": "Ni(iPr-amd)2", "note": "No temperature can be given in rev-vdW-DF2, r²SCAN+rVV10 and RPBE. With shared crowding, 648 K. Any metal from the precursor by itself grows at this compound face's rates, though it would soon cover the face, so such growth may be false. At 550 to 600 °C in optB88-vdW the deposit rises in step with the precursor's dose, though the precursor alone deposits almost nothing. That run has only the shared steps, and may crowd the precursor's own O, N or Si differently, so either result may be false. As the precursor lands, a ligand already lets go of much of its hold on the metal, so its binding includes that, and its first barriers aren't those of the whole molecule. Whether a search finds such a form is partly chance, and can make similar precursors' binding differ by over 2 eV. The precursor's carbon has no sink in the model's main runs, so any that stays shuts the face, and limits the growth by assumption. A lack of deposition by the precursor alone, or a window's upper end, is therefore no sign that it's stable. In the other limit, if its carbon can also become graphite with no barrier, which may be too easy, the precursor alone first goes on depositing at 375 °C in rev-vdW-DF2. Only bare C atoms and chains become graphite, so any other fragments can jam the face, and delay that by over 100 K.", "optB88-vdW": 748.0}, {"member": "Ni(iPr-dad)2", "note": "No temperature can be given in r²SCAN+rVV10 and RPBE. With shared crowding, 673 K. Any metal from the precursor by itself grows at this compound face's rates, though it would soon cover the face, so such growth may be false. The precursor's carbon has no sink in the model's main runs, so any that stays shuts the face, and limits the growth by assumption. A lack of deposition by the precursor alone, or a window's upper end, is therefore no sign that it's stable. In the other limit, if its carbon can also become graphite with no barrier, which may be too easy, the precursor alone first goes on depositing at 375 °C in rev-vdW-DF2. Only bare C atoms and chains become graphite, so any other fragments can jam the face, and delay that by over 100 K.", "rev-vdW-DF2": 873.0, "optB88-vdW": 873.0}, {"member": "Ni(tmeda)Cl2", "note": "No temperature can be given in r²SCAN+rVV10 and RPBE. With shared crowding, 898 K. Any metal from the precursor by itself grows at this compound face's rates, though it would soon cover the face, so such growth may be false. The precursor's carbon has no sink in the model's main runs, so any that stays shuts the face, and limits the growth by assumption. A lack of deposition by the precursor alone, or a window's upper end, is therefore no sign that it's stable. In the other limit, if its carbon can also become graphite with no barrier, which may be too easy, the precursor alone first goes on depositing at 650 °C in rev-vdW-DF2. Only bare C atoms and chains become graphite, so any other fragments can jam the face, and delay that by over 100 K. Each functional takes free Ni(tmeda)Cl2 at its own lowest spin, with 0 unpaired electrons in rev-vdW-DF2, but 2 in r²SCAN+rVV10 and 2 in RPBE. On the face they all began from rev-vdW-DF2's spin, so one that favours another may bind it too weakly, by up to several tenths of an eV.", "rev-vdW-DF2": 923.0, "optB88-vdW": 873.0}, {"member": "NiCl2", "note": "For this halide the functionals may err downhill. rev-vdW-DF2's enthalpy of NiCl2(g) → Ni(s) + Cl2(g) at 25 °C is 0.29 eV, 63% under CCSD(T)'s 0.78 (which uses the metal's measured sublimation), and optB88-vdW's is near it. So their growth, above all by the precursor alone, may be false or begin too cold. Any metal from the precursor by itself grows at this compound face's rates, though it would soon cover the face, so such growth may be false. In rev-vdW-DF2 NiCl2's dose is over 10,000 times its vapour pressure at 50 to 275 °C, so it would probably just condense there. The model doesn't let it, so any growth there may be false.", "rev-vdW-DF2": 473.0, "r²SCAN+rVV10": 923.0, "optB88-vdW": 498.0, "RPBE": 923.0}, {"member": "NiCp(NO)", "note": "No temperature can be given in rev-vdW-DF2, r²SCAN+rVV10, optB88-vdW and RPBE. With shared crowding, 823 K. The precursor's carbon has no sink in the model's main runs, so any that stays shuts the face, and limits the growth by assumption. A lack of deposition by the precursor alone, or a window's upper end, is therefore no sign that it's stable. In the other limit, if its carbon can also become graphite with no barrier, which may be too easy, the precursor alone still stops up to 650 °C in rev-vdW-DF2. Other residues, or fragments that don't reach bare C, can still shut the face, so that is no sign of stability either. Near or below the simulated amounts of N* and O*, DFT's layers rebuild the face or react, so their saturation is unsure, and a real face may go on reacting."}, {"member": "NiCp2", "note": "No temperature can be given in rev-vdW-DF2, r²SCAN+rVV10, optB88-vdW and RPBE. With shared crowding, 898 K. The precursor's carbon has no sink in the model's main runs, so any that stays shuts the face, and limits the growth by assumption. A lack of deposition by the precursor alone, or a window's upper end, is therefore no sign that it's stable. In the other limit, if its carbon can also become graphite with no barrier, which may be too easy, the precursor alone first goes on depositing at 525 °C in rev-vdW-DF2. Only bare C atoms and chains become graphite, so any other fragments can jam the face, and delay that by over 100 K."}]}, {"quantity": "the lowest temperature at which one dose of the precursor by itself leaves a C atom a nm² in broken ligands, in K", "methods_and_checks": ["Our own mean-field simulations of thermal ALD on one face of the film, every 25 °C from 50 to 650 °C, with rate constants from plane-wave DFT: rev-vdW-DF2's structures and vibrations, and each functional's single points. Doses are 10 Pa of the precursor for 2 s and 100 Pa of each co-reactant for 10 s. optB88-vdW is close kin to rev-vdW-DF2, and RPBE has no dispersion, which can give a molecule a false barrier to landing. The model has only the film's own surface and buries free carbon only where a quantity says so, so it can miss the decomposition that ends a real window. It assumes that by-products never return, so that an uphill cycle can run, that a dose of Si or B limits itself, and that just one layer of a compound film can react in a cycle, and mixes freely. It also assumes that H and a co-reactant's own species don't crowd the precursor's, though in DFT's layers they do. Many windows rest on that, so a note gives rev-vdW-DF2's value with shared crowding where it differs. Each cycle has its own list of steps, whose choice can change a carbon-bearing precursor's growth hundreds of times, and decide whether there is any. A full layer can jam, since a step's products need their whole size in it, which can give a false lack of growth. Growth can be very sensitive to those sizes: making one residue 7% smaller cut one cycle's a hundredfold, and giving fragments that differ only in H their own sizes, in place of one, moved some onsets by over 200 K, in several functionals alike. Growth counts as the film's where it's near its composition, the precursor doesn't go on depositing with its residues, and no one foreign solid stays favoured, with over one atom a nm² of its foreign elements on the face, through all the doses (in unlimited growth, the precursor's) of the last cycle, or of most of the last ones where they swing. One usually is after some dose, so a real film may be impure. Growth doesn't count as self-limited where a longer dose of the precursor, or of a co-reactant with Al or Zn, was found to raise the deposit steeply, to several layers. All four functionals put every checked deposition from a halide, a carbonyl or RuO4 too far uphill, by about half of its enthalpy's mean size, so a lack of growth, or etching, may be false even where they agree. This model missed our pass mark against published processes (70% of each outcome right, and temperatures within 50 K, better than guessing their median and 75% in order). So did an earlier version, whose cases guided its changes. It ran at its own doses, on flat faces, and is fitted to no case, but wasn't built blind to any. Growth counted, self-limited or not, at any temperature that the paper tried, unless one foreign solid stayed favoured. The figures are rev-vdW-DF2's. Its new cases are too few for a pass. Of 6 processes that grew the metal, it grew it in 3, but all of those are just old cases with one more dose. In 6 that grew an oxide or a nitride, it grew no metal, but nothing else either. For 7 precursors, its temperatures of decomposition were a mean 219 K from the published ones (42% of the absolute temperature; +162 K with its sign), or 120 K (23%; +40 K) if their carbon can become graphite, against 85 K for guessing their median. Many of the published ones are only upper bounds, and one is disputed. On the old cases, which are no test of the changes, it grew the metal in 19 of the 24 that did (RPBE in 4, and rev-vdW-DF2 in 2 if every adsorbate crowds every other), and wrongly in 3 of the 11 that didn't. It was off by 78 K (16%; +58 K) in 18 lowest reported temperatures of growth, against 47 K for guessing, and by 267 K (50%; +255 K) in 8 of decomposition, or 126 K (24%; +37 K) with graphite, against 86 K. Temperatures outside 50 to 650 °C count as those ends, and without graphite 9 of the 15 precursors didn't decompose below 650 °C. Most of the processes that grew the metal burn the ligands of Ru, Rh or Ir, and none confirms the model's growth from a chloride, or of a silicide or an aluminide. The model also missed our pass mark on published processes for Co, Cu, Ni, Pt, W and four nitrides, with no silicide or aluminide among them. They were listed beforehand, but the model was then changed after runs on closely related cycles, and a few weren't calculated. In rev-vdW-DF2 it grew the metal in 13 of 15 that did (7 if every adsorbate crowds every other, and 4 in RPBE), though two of those were only a Cu precursor's own decomposition. The count stayed at 13 until more of nitrogen's steps were added, which made it 14, but that came after these results had been seen, so the gain is no test. It grew the metal in just 2 of 12 more that had been set aside as poorer tests. It grew a conducting nitride in 2 of 10 that did, and only from 450 °C. Of 28 that gave an oxide, another nitride or nothing, it wrongly grew the conductor in 11 (4 with that crowding), and nothing in 14. With O₂ or O₃ as the only co-reactant, all 12 processes of Co, Cu, Ni and W really gave oxides, but it gave the metal in 7. It was off by a mean 122 K (23% of the absolute temperature; +89 K with its sign) in 11 lowest reported temperatures of growth, most of all on the nitrides, against 79 K for guessing their median. In 11 temperatures of decomposition, many only bounds and none on Cu or Ni, it was off by 264 K (51%; +264 K), or 135 K (26%; +84 K) with graphite, against 66 K. Those figures count as 650 °C the 2 that didn't grow below that, and the 7 that didn't decompose (1 with graphite)."], "members": [{"member": "Ni(CH2CHCH2)2", "note": "Perhaps lower in rev-vdW-DF2, r²SCAN+rVV10, optB88-vdW and RPBE. With shared crowding, 548 K. Any metal from the precursor by itself grows at this compound face's rates, though it would soon cover the face, so such growth may be false. The precursor's carbon has no sink in the model's main runs, so any that stays shuts the face, and limits the growth by assumption. A lack of deposition by the precursor alone, or a window's upper end, is therefore no sign that it's stable. In the other limit, if its carbon can also become graphite with no barrier, which may be too easy, the precursor alone first goes on depositing at 325 °C in rev-vdW-DF2. Only bare C atoms and chains become graphite, so any other fragments can jam the face, and delay that by over 100 K.", "rev-vdW-DF2": 323.0, "r²SCAN+rVV10": 323.0, "optB88-vdW": 323.0, "RPBE": 323.0}, {"member": "Ni(CH2CHCH2)Cp", "note": "Perhaps lower in rev-vdW-DF2, r²SCAN+rVV10 and optB88-vdW. With shared crowding, 473 K. The precursor's carbon has no sink in the model's main runs, so any that stays shuts the face, and limits the growth by assumption. A lack of deposition by the precursor alone, or a window's upper end, is therefore no sign that it's stable. In the other limit, if its carbon can also become graphite with no barrier, which may be too easy, the precursor alone still stops up to 650 °C in rev-vdW-DF2. Other residues, or fragments that don't reach bare C, can still shut the face, so that is no sign of stability either.", "rev-vdW-DF2": 323.0, "r²SCAN+rVV10": 323.0, "optB88-vdW": 323.0, "RPBE": 448.0}, {"member": "Ni(CO)4", "note": "None up to 923 K in rev-vdW-DF2, r²SCAN+rVV10, optB88-vdW and RPBE. Any metal from the precursor by itself grows at this compound face's rates, though it would soon cover the face, so such growth may be false. The precursor's carbon has no sink in the model's main runs, so any that stays shuts the face, and limits the growth by assumption. A lack of deposition by the precursor alone, or a window's upper end, is therefore no sign that it's stable. In the other limit, if its carbon can also become graphite with no barrier, which may be too easy, the precursor alone first goes on depositing at 250 °C in rev-vdW-DF2. Only bare C atoms and chains become graphite, so any other fragments can jam the face, and delay that by over 100 K."}, {"member": "Ni(EtCp)2", "note": "None up to 923 K in RPBE. Perhaps lower in rev-vdW-DF2, r²SCAN+rVV10 and optB88-vdW. Any metal from the precursor by itself grows at this compound face's rates, though it would soon cover the face, so such growth may be false. The precursor's carbon has no sink in the model's main runs, so any that stays shuts the face, and limits the growth by assumption. A lack of deposition by the precursor alone, or a window's upper end, is therefore no sign that it's stable. In the other limit, if its carbon can also become graphite with no barrier, which may be too easy, the precursor alone first goes on depositing at 325 °C in rev-vdW-DF2. Only bare C atoms and chains become graphite, so any other fragments can jam the face, and delay that by over 100 K.", "rev-vdW-DF2": 323.0, "r²SCAN+rVV10": 323.0, "optB88-vdW": 323.0}, {"member": "Ni(Me-amd)2", "note": "Perhaps lower in rev-vdW-DF2, r²SCAN+rVV10, optB88-vdW and RPBE. Any metal from the precursor by itself grows at this compound face's rates, though it would soon cover the face, so such growth may be false. As the precursor lands, a ligand already lets go of much of its hold on the metal, so its binding includes that, and its first barriers aren't those of the whole molecule. Whether a search finds such a form is partly chance, and can make similar precursors' binding differ by over 2 eV. The precursor's carbon has no sink in the model's main runs, so any that stays shuts the face, and limits the growth by assumption. A lack of deposition by the precursor alone, or a window's upper end, is therefore no sign that it's stable. In the other limit, if its carbon can also become graphite with no barrier, which may be too easy, the precursor alone first goes on depositing at 150 °C in rev-vdW-DF2. Only bare C atoms and chains become graphite, so any other fragments can jam the face, and delay that by over 100 K.", "rev-vdW-DF2": 323.0, "r²SCAN+rVV10": 323.0, "optB88-vdW": 323.0, "RPBE": 323.0}, {"member": "Ni(acac)2", "note": "None up to 923 K in RPBE. Perhaps lower in rev-vdW-DF2, r²SCAN+rVV10 and optB88-vdW. Any metal from the precursor by itself grows at this compound face's rates, though it would soon cover the face, so such growth may be false. The precursor's carbon has no sink in the model's main runs, so any that stays shuts the face, and limits the growth by assumption. A lack of deposition by the precursor alone, or a window's upper end, is therefore no sign that it's stable. In the other limit, if its carbon can also become graphite with no barrier, which may be too easy, the precursor alone still stops up to 650 °C in rev-vdW-DF2. Other residues, or fragments that don't reach bare C, can still shut the face, so that is no sign of stability either. Near or below the simulated amounts of O*, DFT's layers rebuild the face or react, so their saturation is unsure, and a real face may go on reacting.", "rev-vdW-DF2": 323.0, "r²SCAN+rVV10": 323.0, "optB88-vdW": 323.0}, {"member": "Ni(dmap)2", "note": "Perhaps lower in rev-vdW-DF2, r²SCAN+rVV10 and optB88-vdW. With shared crowding, 448 K. As the precursor lands, a ligand already lets go of much of its hold on the metal, so its binding includes that, and its first barriers aren't those of the whole molecule. Whether a search finds such a form is partly chance, and can make similar precursors' binding differ by over 2 eV. The precursor's carbon has no sink in the model's main runs, so any that stays shuts the face, and limits the growth by assumption. A lack of deposition by the precursor alone, or a window's upper end, is therefore no sign that it's stable. In the other limit, if its carbon can also become graphite with no barrier, which may be too easy, the precursor alone still stops up to 650 °C in rev-vdW-DF2. Other residues, or fragments that don't reach bare C, can still shut the face, so that is no sign of stability either. Near or below the simulated amounts of O*, DFT's layers rebuild the face or react, so their saturation is unsure, and a real face may go on reacting.", "rev-vdW-DF2": 323.0, "r²SCAN+rVV10": 323.0, "optB88-vdW": 323.0}, {"member": "Ni(iPr-amd)2", "note": "None up to 923 K in RPBE. Perhaps lower in rev-vdW-DF2, r²SCAN+rVV10 and optB88-vdW. Any metal from the precursor by itself grows at this compound face's rates, though it would soon cover the face, so such growth may be false. At 550 to 600 °C in optB88-vdW the deposit rises in step with the precursor's dose, though the precursor alone deposits almost nothing. That run has only the shared steps, and may crowd the precursor's own O, N or Si differently, so either result may be false. As the precursor lands, a ligand already lets go of much of its hold on the metal, so its binding includes that, and its first barriers aren't those of the whole molecule. Whether a search finds such a form is partly chance, and can make similar precursors' binding differ by over 2 eV. The precursor's carbon has no sink in the model's main runs, so any that stays shuts the face, and limits the growth by assumption. A lack of deposition by the precursor alone, or a window's upper end, is therefore no sign that it's stable. In the other limit, if its carbon can also become graphite with no barrier, which may be too easy, the precursor alone first goes on depositing at 375 °C in rev-vdW-DF2. Only bare C atoms and chains become graphite, so any other fragments can jam the face, and delay that by over 100 K.", "rev-vdW-DF2": 323.0, "r²SCAN+rVV10": 323.0, "optB88-vdW": 323.0}, {"member": "Ni(iPr-dad)2", "note": "None up to 923 K in RPBE. Perhaps lower in rev-vdW-DF2, r²SCAN+rVV10 and optB88-vdW. Any metal from the precursor by itself grows at this compound face's rates, though it would soon cover the face, so such growth may be false. The precursor's carbon has no sink in the model's main runs, so any that stays shuts the face, and limits the growth by assumption. A lack of deposition by the precursor alone, or a window's upper end, is therefore no sign that it's stable. In the other limit, if its carbon can also become graphite with no barrier, which may be too easy, the precursor alone first goes on depositing at 375 °C in rev-vdW-DF2. Only bare C atoms and chains become graphite, so any other fragments can jam the face, and delay that by over 100 K.", "rev-vdW-DF2": 323.0, "r²SCAN+rVV10": 323.0, "optB88-vdW": 323.0}, {"member": "Ni(tmeda)Cl2", "note": "None up to 923 K in rev-vdW-DF2, r²SCAN+rVV10, optB88-vdW and RPBE. Any metal from the precursor by itself grows at this compound face's rates, though it would soon cover the face, so such growth may be false. The precursor's carbon has no sink in the model's main runs, so any that stays shuts the face, and limits the growth by assumption. A lack of deposition by the precursor alone, or a window's upper end, is therefore no sign that it's stable. In the other limit, if its carbon can also become graphite with no barrier, which may be too easy, the precursor alone first goes on depositing at 650 °C in rev-vdW-DF2. Only bare C atoms and chains become graphite, so any other fragments can jam the face, and delay that by over 100 K. Each functional takes free Ni(tmeda)Cl2 at its own lowest spin, with 0 unpaired electrons in rev-vdW-DF2, but 2 in r²SCAN+rVV10 and 2 in RPBE. On the face they all began from rev-vdW-DF2's spin, so one that favours another may bind it too weakly, by up to several tenths of an eV."}, {"member": "NiCp(NO)", "note": "With shared crowding, 548 K. The precursor's carbon has no sink in the model's main runs, so any that stays shuts the face, and limits the growth by assumption. A lack of deposition by the precursor alone, or a window's upper end, is therefore no sign that it's stable. In the other limit, if its carbon can also become graphite with no barrier, which may be too easy, the precursor alone still stops up to 650 °C in rev-vdW-DF2. Other residues, or fragments that don't reach bare C, can still shut the face, so that is no sign of stability either. Near or below the simulated amounts of N* and O*, DFT's layers rebuild the face or react, so their saturation is unsure, and a real face may go on reacting.", "rev-vdW-DF2": 373.0, "r²SCAN+rVV10": 373.0, "optB88-vdW": 373.0, "RPBE": 448.0}, {"member": "NiCp2", "note": "None up to 923 K in RPBE. Perhaps lower in rev-vdW-DF2, r²SCAN+rVV10 and optB88-vdW. The precursor's carbon has no sink in the model's main runs, so any that stays shuts the face, and limits the growth by assumption. A lack of deposition by the precursor alone, or a window's upper end, is therefore no sign that it's stable. In the other limit, if its carbon can also become graphite with no barrier, which may be too easy, the precursor alone first goes on depositing at 525 °C in rev-vdW-DF2. Only bare C atoms and chains become graphite, so any other fragments can jam the face, and delay that by over 100 K.", "rev-vdW-DF2": 323.0, "r²SCAN+rVV10": 323.0, "optB88-vdW": 323.0}]}, {"quantity": "the lowest temperature at which the precursor by itself goes on depositing if its carbon can also become graphite with no barrier, in K", "methods_and_checks": ["Our own mean-field simulations of thermal ALD on one face of the film, every 25 °C from 50 to 650 °C, with rate constants from plane-wave DFT: rev-vdW-DF2's structures and vibrations, and each functional's single points. Doses are 10 Pa of the precursor for 2 s and 100 Pa of each co-reactant for 10 s. optB88-vdW is close kin to rev-vdW-DF2, and RPBE has no dispersion, which can give a molecule a false barrier to landing. The model has only the film's own surface and buries free carbon only where a quantity says so, so it can miss the decomposition that ends a real window. It assumes that by-products never return, so that an uphill cycle can run, that a dose of Si or B limits itself, and that just one layer of a compound film can react in a cycle, and mixes freely. It also assumes that H and a co-reactant's own species don't crowd the precursor's, though in DFT's layers they do. Many windows rest on that, so a note gives rev-vdW-DF2's value with shared crowding where it differs. Each cycle has its own list of steps, whose choice can change a carbon-bearing precursor's growth hundreds of times, and decide whether there is any. A full layer can jam, since a step's products need their whole size in it, which can give a false lack of growth. Growth can be very sensitive to those sizes: making one residue 7% smaller cut one cycle's a hundredfold, and giving fragments that differ only in H their own sizes, in place of one, moved some onsets by over 200 K, in several functionals alike. Growth counts as the film's where it's near its composition, the precursor doesn't go on depositing with its residues, and no one foreign solid stays favoured, with over one atom a nm² of its foreign elements on the face, through all the doses (in unlimited growth, the precursor's) of the last cycle, or of most of the last ones where they swing. One usually is after some dose, so a real film may be impure. Growth doesn't count as self-limited where a longer dose of the precursor, or of a co-reactant with Al or Zn, was found to raise the deposit steeply, to several layers. All four functionals put every checked deposition from a halide, a carbonyl or RuO4 too far uphill, by about half of its enthalpy's mean size, so a lack of growth, or etching, may be false even where they agree. This model missed our pass mark against published processes (70% of each outcome right, and temperatures within 50 K, better than guessing their median and 75% in order). So did an earlier version, whose cases guided its changes. It ran at its own doses, on flat faces, and is fitted to no case, but wasn't built blind to any. Growth counted, self-limited or not, at any temperature that the paper tried, unless one foreign solid stayed favoured. The figures are rev-vdW-DF2's. Its new cases are too few for a pass. Of 6 processes that grew the metal, it grew it in 3, but all of those are just old cases with one more dose. In 6 that grew an oxide or a nitride, it grew no metal, but nothing else either. For 7 precursors, its temperatures of decomposition were a mean 219 K from the published ones (42% of the absolute temperature; +162 K with its sign), or 120 K (23%; +40 K) if their carbon can become graphite, against 85 K for guessing their median. Many of the published ones are only upper bounds, and one is disputed. On the old cases, which are no test of the changes, it grew the metal in 19 of the 24 that did (RPBE in 4, and rev-vdW-DF2 in 2 if every adsorbate crowds every other), and wrongly in 3 of the 11 that didn't. It was off by 78 K (16%; +58 K) in 18 lowest reported temperatures of growth, against 47 K for guessing, and by 267 K (50%; +255 K) in 8 of decomposition, or 126 K (24%; +37 K) with graphite, against 86 K. Temperatures outside 50 to 650 °C count as those ends, and without graphite 9 of the 15 precursors didn't decompose below 650 °C. Most of the processes that grew the metal burn the ligands of Ru, Rh or Ir, and none confirms the model's growth from a chloride, or of a silicide or an aluminide. The model also missed our pass mark on published processes for Co, Cu, Ni, Pt, W and four nitrides, with no silicide or aluminide among them. They were listed beforehand, but the model was then changed after runs on closely related cycles, and a few weren't calculated. In rev-vdW-DF2 it grew the metal in 13 of 15 that did (7 if every adsorbate crowds every other, and 4 in RPBE), though two of those were only a Cu precursor's own decomposition. The count stayed at 13 until more of nitrogen's steps were added, which made it 14, but that came after these results had been seen, so the gain is no test. It grew the metal in just 2 of 12 more that had been set aside as poorer tests. It grew a conducting nitride in 2 of 10 that did, and only from 450 °C. Of 28 that gave an oxide, another nitride or nothing, it wrongly grew the conductor in 11 (4 with that crowding), and nothing in 14. With O₂ or O₃ as the only co-reactant, all 12 processes of Co, Cu, Ni and W really gave oxides, but it gave the metal in 7. It was off by a mean 122 K (23% of the absolute temperature; +89 K with its sign) in 11 lowest reported temperatures of growth, most of all on the nitrides, against 79 K for guessing their median. In 11 temperatures of decomposition, many only bounds and none on Cu or Ni, it was off by 264 K (51%; +264 K), or 135 K (26%; +84 K) with graphite, against 66 K. Those figures count as 650 °C the 2 that didn't grow below that, and the 7 that didn't decompose (1 with graphite)."], "members": [{"member": "Ni(CH2CHCH2)2", "note": "With shared crowding, 673 K. Any metal from the precursor by itself grows at this compound face's rates, though it would soon cover the face, so such growth may be false. The precursor's carbon has no sink in the model's main runs, so any that stays shuts the face, and limits the growth by assumption. A lack of deposition by the precursor alone, or a window's upper end, is therefore no sign that it's stable. In the other limit, if its carbon can also become graphite with no barrier, which may be too easy, the precursor alone first goes on depositing at 325 °C in rev-vdW-DF2. Only bare C atoms and chains become graphite, so any other fragments can jam the face, and delay that by over 100 K.", "RPBE": 623.0}, {"member": "Ni(CH2CHCH2)Cp", "note": "No temperature can be given in rev-vdW-DF2, r²SCAN+rVV10 and optB88-vdW. With shared crowding, 923 K. The precursor's carbon has no sink in the model's main runs, so any that stays shuts the face, and limits the growth by assumption. A lack of deposition by the precursor alone, or a window's upper end, is therefore no sign that it's stable. In the other limit, if its carbon can also become graphite with no barrier, which may be too easy, the precursor alone still stops up to 650 °C in rev-vdW-DF2. Other residues, or fragments that don't reach bare C, can still shut the face, so that is no sign of stability either.", "RPBE": 923.0}, {"member": "Ni(CO)4", "note": "No temperature can be given in RPBE. Any metal from the precursor by itself grows at this compound face's rates, though it would soon cover the face, so such growth may be false. The precursor's carbon has no sink in the model's main runs, so any that stays shuts the face, and limits the growth by assumption. A lack of deposition by the precursor alone, or a window's upper end, is therefore no sign that it's stable. In the other limit, if its carbon can also become graphite with no barrier, which may be too easy, the precursor alone first goes on depositing at 250 °C in rev-vdW-DF2. Only bare C atoms and chains become graphite, so any other fragments can jam the face, and delay that by over 100 K.", "rev-vdW-DF2": 523.0, "r²SCAN+rVV10": 548.0, "optB88-vdW": 548.0}, {"member": "Ni(EtCp)2", "note": "No temperature can be given in RPBE. With shared crowding, none. Any metal from the precursor by itself grows at this compound face's rates, though it would soon cover the face, so such growth may be false. The precursor's carbon has no sink in the model's main runs, so any that stays shuts the face, and limits the growth by assumption. A lack of deposition by the precursor alone, or a window's upper end, is therefore no sign that it's stable. In the other limit, if its carbon can also become graphite with no barrier, which may be too easy, the precursor alone first goes on depositing at 325 °C in rev-vdW-DF2. Only bare C atoms and chains become graphite, so any other fragments can jam the face, and delay that by over 100 K.", "r²SCAN+rVV10": 698.0, "optB88-vdW": 573.0}, {"member": "Ni(Me-amd)2", "note": "With shared crowding, 448 K. Any metal from the precursor by itself grows at this compound face's rates, though it would soon cover the face, so such growth may be false. As the precursor lands, a ligand already lets go of much of its hold on the metal, so its binding includes that, and its first barriers aren't those of the whole molecule. Whether a search finds such a form is partly chance, and can make similar precursors' binding differ by over 2 eV. The precursor's carbon has no sink in the model's main runs, so any that stays shuts the face, and limits the growth by assumption. A lack of deposition by the precursor alone, or a window's upper end, is therefore no sign that it's stable. In the other limit, if its carbon can also become graphite with no barrier, which may be too easy, the precursor alone first goes on depositing at 150 °C in rev-vdW-DF2. Only bare C atoms and chains become graphite, so any other fragments can jam the face, and delay that by over 100 K.", "rev-vdW-DF2": 423.0, "r²SCAN+rVV10": 423.0, "optB88-vdW": 448.0, "RPBE": 523.0}, {"member": "Ni(acac)2", "note": "No temperature can be given in rev-vdW-DF2, r²SCAN+rVV10, optB88-vdW and RPBE. Any metal from the precursor by itself grows at this compound face's rates, though it would soon cover the face, so such growth may be false. The precursor's carbon has no sink in the model's main runs, so any that stays shuts the face, and limits the growth by assumption. A lack of deposition by the precursor alone, or a window's upper end, is therefore no sign that it's stable. In the other limit, if its carbon can also become graphite with no barrier, which may be too easy, the precursor alone still stops up to 650 °C in rev-vdW-DF2. Other residues, or fragments that don't reach bare C, can still shut the face, so that is no sign of stability either. Near or below the simulated amounts of O*, DFT's layers rebuild the face or react, so their saturation is unsure, and a real face may go on reacting."}, {"member": "Ni(dmap)2", "note": "No temperature can be given in rev-vdW-DF2, r²SCAN+rVV10, optB88-vdW and RPBE. As the precursor lands, a ligand already lets go of much of its hold on the metal, so its binding includes that, and its first barriers aren't those of the whole molecule. Whether a search finds such a form is partly chance, and can make similar precursors' binding differ by over 2 eV. The precursor's carbon has no sink in the model's main runs, so any that stays shuts the face, and limits the growth by assumption. A lack of deposition by the precursor alone, or a window's upper end, is therefore no sign that it's stable. In the other limit, if its carbon can also become graphite with no barrier, which may be too easy, the precursor alone still stops up to 650 °C in rev-vdW-DF2. Other residues, or fragments that don't reach bare C, can still shut the face, so that is no sign of stability either. Near or below the simulated amounts of O*, DFT's layers rebuild the face or react, so their saturation is unsure, and a real face may go on reacting."}, {"member": "Ni(iPr-amd)2", "note": "No temperature can be given in RPBE. Any metal from the precursor by itself grows at this compound face's rates, though it would soon cover the face, so such growth may be false. At 550 to 600 °C in optB88-vdW the deposit rises in step with the precursor's dose, though the precursor alone deposits almost nothing. That run has only the shared steps, and may crowd the precursor's own O, N or Si differently, so either result may be false. As the precursor lands, a ligand already lets go of much of its hold on the metal, so its binding includes that, and its first barriers aren't those of the whole molecule. Whether a search finds such a form is partly chance, and can make similar precursors' binding differ by over 2 eV. The precursor's carbon has no sink in the model's main runs, so any that stays shuts the face, and limits the growth by assumption. A lack of deposition by the precursor alone, or a window's upper end, is therefore no sign that it's stable. In the other limit, if its carbon can also become graphite with no barrier, which may be too easy, the precursor alone first goes on depositing at 375 °C in rev-vdW-DF2. Only bare C atoms and chains become graphite, so any other fragments can jam the face, and delay that by over 100 K.", "rev-vdW-DF2": 648.0, "r²SCAN+rVV10": 698.0, "optB88-vdW": 673.0}, {"member": "Ni(iPr-dad)2", "note": "No temperature can be given in RPBE. With shared crowding, none. Any metal from the precursor by itself grows at this compound face's rates, though it would soon cover the face, so such growth may be false. The precursor's carbon has no sink in the model's main runs, so any that stays shuts the face, and limits the growth by assumption. A lack of deposition by the precursor alone, or a window's upper end, is therefore no sign that it's stable. In the other limit, if its carbon can also become graphite with no barrier, which may be too easy, the precursor alone first goes on depositing at 375 °C in rev-vdW-DF2. Only bare C atoms and chains become graphite, so any other fragments can jam the face, and delay that by over 100 K.", "rev-vdW-DF2": 648.0, "r²SCAN+rVV10": 698.0, "optB88-vdW": 673.0}, {"member": "Ni(tmeda)Cl2", "note": "No temperature can be given in r²SCAN+rVV10. With shared crowding, 898 K. Any metal from the precursor by itself grows at this compound face's rates, though it would soon cover the face, so such growth may be false. The precursor's carbon has no sink in the model's main runs, so any that stays shuts the face, and limits the growth by assumption. A lack of deposition by the precursor alone, or a window's upper end, is therefore no sign that it's stable. In the other limit, if its carbon can also become graphite with no barrier, which may be too easy, the precursor alone first goes on depositing at 650 °C in rev-vdW-DF2. Only bare C atoms and chains become graphite, so any other fragments can jam the face, and delay that by over 100 K. Each functional takes free Ni(tmeda)Cl2 at its own lowest spin, with 0 unpaired electrons in rev-vdW-DF2, but 2 in r²SCAN+rVV10 and 2 in RPBE. On the face they all began from rev-vdW-DF2's spin, so one that favours another may bind it too weakly, by up to several tenths of an eV.", "rev-vdW-DF2": 923.0, "optB88-vdW": 898.0, "RPBE": 848.0}, {"member": "NiCp(NO)", "note": "No temperature can be given in rev-vdW-DF2, r²SCAN+rVV10, optB88-vdW and RPBE. With shared crowding, 798 K. The precursor's carbon has no sink in the model's main runs, so any that stays shuts the face, and limits the growth by assumption. A lack of deposition by the precursor alone, or a window's upper end, is therefore no sign that it's stable. In the other limit, if its carbon can also become graphite with no barrier, which may be too easy, the precursor alone still stops up to 650 °C in rev-vdW-DF2. Other residues, or fragments that don't reach bare C, can still shut the face, so that is no sign of stability either. Near or below the simulated amounts of N* and O*, DFT's layers rebuild the face or react, so their saturation is unsure, and a real face may go on reacting."}, {"member": "NiCp2", "note": "No temperature can be given in RPBE. With shared crowding, 823 K. The precursor's carbon has no sink in the model's main runs, so any that stays shuts the face, and limits the growth by assumption. A lack of deposition by the precursor alone, or a window's upper end, is therefore no sign that it's stable. In the other limit, if its carbon can also become graphite with no barrier, which may be too easy, the precursor alone first goes on depositing at 525 °C in rev-vdW-DF2. Only bare C atoms and chains become graphite, so any other fragments can jam the face, and delay that by over 100 K.", "rev-vdW-DF2": 798.0, "r²SCAN+rVV10": 773.0, "optB88-vdW": 773.0}]}, {"quantity": "the width of the film's window of self-limited growth up to 400 °C, in K (25 for each temperature in it)", "methods_and_checks": ["Our own mean-field simulations of thermal ALD on one face of the film, every 25 °C from 50 to 650 °C, with rate constants from plane-wave DFT: rev-vdW-DF2's structures and vibrations, and each functional's single points. Doses are 10 Pa of the precursor for 2 s and 100 Pa of each co-reactant for 10 s. optB88-vdW is close kin to rev-vdW-DF2, and RPBE has no dispersion, which can give a molecule a false barrier to landing. The model has only the film's own surface and buries free carbon only where a quantity says so, so it can miss the decomposition that ends a real window. It assumes that by-products never return, so that an uphill cycle can run, that a dose of Si or B limits itself, and that just one layer of a compound film can react in a cycle, and mixes freely. It also assumes that H and a co-reactant's own species don't crowd the precursor's, though in DFT's layers they do. Many windows rest on that, so a note gives rev-vdW-DF2's value with shared crowding where it differs. Each cycle has its own list of steps, whose choice can change a carbon-bearing precursor's growth hundreds of times, and decide whether there is any. A full layer can jam, since a step's products need their whole size in it, which can give a false lack of growth. Growth can be very sensitive to those sizes: making one residue 7% smaller cut one cycle's a hundredfold, and giving fragments that differ only in H their own sizes, in place of one, moved some onsets by over 200 K, in several functionals alike. Growth counts as the film's where it's near its composition, the precursor doesn't go on depositing with its residues, and no one foreign solid stays favoured, with over one atom a nm² of its foreign elements on the face, through all the doses (in unlimited growth, the precursor's) of the last cycle, or of most of the last ones where they swing. One usually is after some dose, so a real film may be impure. Growth doesn't count as self-limited where a longer dose of the precursor, or of a co-reactant with Al or Zn, was found to raise the deposit steeply, to several layers. All four functionals put every checked deposition from a halide, a carbonyl or RuO4 too far uphill, by about half of its enthalpy's mean size, so a lack of growth, or etching, may be false even where they agree. This model missed our pass mark against published processes (70% of each outcome right, and temperatures within 50 K, better than guessing their median and 75% in order). So did an earlier version, whose cases guided its changes. It ran at its own doses, on flat faces, and is fitted to no case, but wasn't built blind to any. Growth counted, self-limited or not, at any temperature that the paper tried, unless one foreign solid stayed favoured. The figures are rev-vdW-DF2's. Its new cases are too few for a pass. Of 6 processes that grew the metal, it grew it in 3, but all of those are just old cases with one more dose. In 6 that grew an oxide or a nitride, it grew no metal, but nothing else either. For 7 precursors, its temperatures of decomposition were a mean 219 K from the published ones (42% of the absolute temperature; +162 K with its sign), or 120 K (23%; +40 K) if their carbon can become graphite, against 85 K for guessing their median. Many of the published ones are only upper bounds, and one is disputed. On the old cases, which are no test of the changes, it grew the metal in 19 of the 24 that did (RPBE in 4, and rev-vdW-DF2 in 2 if every adsorbate crowds every other), and wrongly in 3 of the 11 that didn't. It was off by 78 K (16%; +58 K) in 18 lowest reported temperatures of growth, against 47 K for guessing, and by 267 K (50%; +255 K) in 8 of decomposition, or 126 K (24%; +37 K) with graphite, against 86 K. Temperatures outside 50 to 650 °C count as those ends, and without graphite 9 of the 15 precursors didn't decompose below 650 °C. Most of the processes that grew the metal burn the ligands of Ru, Rh or Ir, and none confirms the model's growth from a chloride, or of a silicide or an aluminide. The model also missed our pass mark on published processes for Co, Cu, Ni, Pt, W and four nitrides, with no silicide or aluminide among them. They were listed beforehand, but the model was then changed after runs on closely related cycles, and a few weren't calculated. In rev-vdW-DF2 it grew the metal in 13 of 15 that did (7 if every adsorbate crowds every other, and 4 in RPBE), though two of those were only a Cu precursor's own decomposition. The count stayed at 13 until more of nitrogen's steps were added, which made it 14, but that came after these results had been seen, so the gain is no test. It grew the metal in just 2 of 12 more that had been set aside as poorer tests. It grew a conducting nitride in 2 of 10 that did, and only from 450 °C. Of 28 that gave an oxide, another nitride or nothing, it wrongly grew the conductor in 11 (4 with that crowding), and nothing in 14. With O₂ or O₃ as the only co-reactant, all 12 processes of Co, Cu, Ni and W really gave oxides, but it gave the metal in 7. It was off by a mean 122 K (23% of the absolute temperature; +89 K with its sign) in 11 lowest reported temperatures of growth, most of all on the nitrides, against 79 K for guessing their median. In 11 temperatures of decomposition, many only bounds and none on Cu or Ni, it was off by 264 K (51%; +264 K), or 135 K (26%; +84 K) with graphite, against 66 K. Those figures count as 650 °C the 2 that didn't grow below that, and the 7 that didn't decompose (1 with graphite)."], "members": [{"member": "Ni(CH2CHCH2)2", "note": "Any metal from the precursor by itself grows at this compound face's rates, though it would soon cover the face, so such growth may be false. The precursor's carbon has no sink in the model's main runs, so any that stays shuts the face, and limits the growth by assumption. A lack of deposition by the precursor alone, or a window's upper end, is therefore no sign that it's stable. In the other limit, if its carbon can also become graphite with no barrier, which may be too easy, the precursor alone first goes on depositing at 325 °C in rev-vdW-DF2. Only bare C atoms and chains become graphite, so any other fragments can jam the face, and delay that by over 100 K. At 275 °C in RPBE, where no growth is given, Ni starts to deposit within 200 more cycles, though perhaps not as the pure film. A functional was run so long at one temperature at most, so growth may start late at others too.", "rev-vdW-DF2": 0.0, "r²SCAN+rVV10": 0.0, "optB88-vdW": 0.0, "RPBE": 0.0}, {"member": "Ni(CH2CHCH2)Cp", "note": "The precursor's carbon has no sink in the model's main runs, so any that stays shuts the face, and limits the growth by assumption. A lack of deposition by the precursor alone, or a window's upper end, is therefore no sign that it's stable. In the other limit, if its carbon can also become graphite with no barrier, which may be too easy, the precursor alone still stops up to 650 °C in rev-vdW-DF2. Other residues, or fragments that don't reach bare C, can still shut the face, so that is no sign of stability either. ", "rev-vdW-DF2": 0.0, "r²SCAN+rVV10": 0.0, "optB88-vdW": 0.0, "RPBE": 0.0}, {"member": "Ni(CO)4", "note": "Any metal from the precursor by itself grows at this compound face's rates, though it would soon cover the face, so such growth may be false. The precursor's carbon has no sink in the model's main runs, so any that stays shuts the face, and limits the growth by assumption. A lack of deposition by the precursor alone, or a window's upper end, is therefore no sign that it's stable. In the other limit, if its carbon can also become graphite with no barrier, which may be too easy, the precursor alone first goes on depositing at 250 °C in rev-vdW-DF2. Only bare C atoms and chains become graphite, so any other fragments can jam the face, and delay that by over 100 K.", "rev-vdW-DF2": 0.0, "r²SCAN+rVV10": 0.0, "optB88-vdW": 0.0, "RPBE": 0.0}, {"member": "Ni(EtCp)2", "note": "Any metal from the precursor by itself grows at this compound face's rates, though it would soon cover the face, so such growth may be false. The precursor's carbon has no sink in the model's main runs, so any that stays shuts the face, and limits the growth by assumption. A lack of deposition by the precursor alone, or a window's upper end, is therefore no sign that it's stable. In the other limit, if its carbon can also become graphite with no barrier, which may be too easy, the precursor alone first goes on depositing at 325 °C in rev-vdW-DF2. Only bare C atoms and chains become graphite, so any other fragments can jam the face, and delay that by over 100 K.", "rev-vdW-DF2": 0.0, "r²SCAN+rVV10": 0.0, "optB88-vdW": 0.0, "RPBE": 0.0}, {"member": "Ni(Me-amd)2", "note": "Any metal from the precursor by itself grows at this compound face's rates, though it would soon cover the face, so such growth may be false. As the precursor lands, a ligand already lets go of much of its hold on the metal, so its binding includes that, and its first barriers aren't those of the whole molecule. Whether a search finds such a form is partly chance, and can make similar precursors' binding differ by over 2 eV. The precursor's carbon has no sink in the model's main runs, so any that stays shuts the face, and limits the growth by assumption. A lack of deposition by the precursor alone, or a window's upper end, is therefore no sign that it's stable. In the other limit, if its carbon can also become graphite with no barrier, which may be too easy, the precursor alone first goes on depositing at 150 °C in rev-vdW-DF2. Only bare C atoms and chains become graphite, so any other fragments can jam the face, and delay that by over 100 K.", "rev-vdW-DF2": 0.0, "r²SCAN+rVV10": 0.0, "optB88-vdW": 0.0, "RPBE": 0.0}, {"member": "Ni(PF3)4", "rev-vdW-DF2": 0.0, "r²SCAN+rVV10": 0.0, "optB88-vdW": 0.0, "RPBE": 0.0}, {"member": "Ni(acac)2", "note": "Any metal from the precursor by itself grows at this compound face's rates, though it would soon cover the face, so such growth may be false. The precursor's carbon has no sink in the model's main runs, so any that stays shuts the face, and limits the growth by assumption. A lack of deposition by the precursor alone, or a window's upper end, is therefore no sign that it's stable. In the other limit, if its carbon can also become graphite with no barrier, which may be too easy, the precursor alone still stops up to 650 °C in rev-vdW-DF2. Other residues, or fragments that don't reach bare C, can still shut the face, so that is no sign of stability either. At 375 to 400 °C in r²SCAN+rVV10 the cycles don't settle, but swing, and their mean is given. Such swings need the model's uniform layer, and may not be real. Near or below the simulated amounts of O*, DFT's layers rebuild the face or react, so their saturation is unsure, and a real face may go on reacting.", "rev-vdW-DF2": 0.0, "r²SCAN+rVV10": 0.0, "optB88-vdW": 0.0, "RPBE": 0.0}, {"member": "Ni(dmap)2", "note": "As the precursor lands, a ligand already lets go of much of its hold on the metal, so its binding includes that, and its first barriers aren't those of the whole molecule. Whether a search finds such a form is partly chance, and can make similar precursors' binding differ by over 2 eV. The precursor's carbon has no sink in the model's main runs, so any that stays shuts the face, and limits the growth by assumption. A lack of deposition by the precursor alone, or a window's upper end, is therefore no sign that it's stable. In the other limit, if its carbon can also become graphite with no barrier, which may be too easy, the precursor alone still stops up to 650 °C in rev-vdW-DF2. Other residues, or fragments that don't reach bare C, can still shut the face, so that is no sign of stability either. Near or below the simulated amounts of O*, DFT's layers rebuild the face or react, so their saturation is unsure, and a real face may go on reacting.", "rev-vdW-DF2": 0.0, "r²SCAN+rVV10": 0.0, "optB88-vdW": 0.0, "RPBE": 0.0}, {"member": "Ni(iPr-amd)2", "note": "Any metal from the precursor by itself grows at this compound face's rates, though it would soon cover the face, so such growth may be false. At 550 to 600 °C in optB88-vdW the deposit rises in step with the precursor's dose, though the precursor alone deposits almost nothing. That run has only the shared steps, and may crowd the precursor's own O, N or Si differently, so either result may be false. As the precursor lands, a ligand already lets go of much of its hold on the metal, so its binding includes that, and its first barriers aren't those of the whole molecule. Whether a search finds such a form is partly chance, and can make similar precursors' binding differ by over 2 eV. The precursor's carbon has no sink in the model's main runs, so any that stays shuts the face, and limits the growth by assumption. A lack of deposition by the precursor alone, or a window's upper end, is therefore no sign that it's stable. In the other limit, if its carbon can also become graphite with no barrier, which may be too easy, the precursor alone first goes on depositing at 375 °C in rev-vdW-DF2. Only bare C atoms and chains become graphite, so any other fragments can jam the face, and delay that by over 100 K.", "rev-vdW-DF2": 0.0, "r²SCAN+rVV10": 0.0, "optB88-vdW": 0.0, "RPBE": 0.0}, {"member": "Ni(iPr-dad)2", "note": "Any metal from the precursor by itself grows at this compound face's rates, though it would soon cover the face, so such growth may be false. The precursor's carbon has no sink in the model's main runs, so any that stays shuts the face, and limits the growth by assumption. A lack of deposition by the precursor alone, or a window's upper end, is therefore no sign that it's stable. In the other limit, if its carbon can also become graphite with no barrier, which may be too easy, the precursor alone first goes on depositing at 375 °C in rev-vdW-DF2. Only bare C atoms and chains become graphite, so any other fragments can jam the face, and delay that by over 100 K. At 400 °C in r²SCAN+rVV10; 350 °C in optB88-vdW, where no growth is given, Ni starts to deposit within 200 more cycles, though perhaps not as the pure film. A functional was run so long at one temperature at most, so growth may start late at others too.", "rev-vdW-DF2": 0.0, "r²SCAN+rVV10": 0.0, "optB88-vdW": 0.0, "RPBE": 0.0}, {"member": "Ni(tmeda)Cl2", "note": "Any metal from the precursor by itself grows at this compound face's rates, though it would soon cover the face, so such growth may be false. The precursor's carbon has no sink in the model's main runs, so any that stays shuts the face, and limits the growth by assumption. A lack of deposition by the precursor alone, or a window's upper end, is therefore no sign that it's stable. In the other limit, if its carbon can also become graphite with no barrier, which may be too easy, the precursor alone first goes on depositing at 650 °C in rev-vdW-DF2. Only bare C atoms and chains become graphite, so any other fragments can jam the face, and delay that by over 100 K. Each functional takes free Ni(tmeda)Cl2 at its own lowest spin, with 0 unpaired electrons in rev-vdW-DF2, but 2 in r²SCAN+rVV10 and 2 in RPBE. On the face they all began from rev-vdW-DF2's spin, so one that favours another may bind it too weakly, by up to several tenths of an eV. In rev-vdW-DF2 at 200 to 225 °C a dose converts or removes nearly all of the main solid in the one layer within reach, so with a deeper reach it might go on.", "rev-vdW-DF2": 0.0, "r²SCAN+rVV10": 0.0, "optB88-vdW": 0.0, "RPBE": 0.0}, {"member": "NiCl2", "note": "For this halide the functionals may err downhill. rev-vdW-DF2's enthalpy of NiCl2(g) → Ni(s) + Cl2(g) at 25 °C is 0.29 eV, 63% under CCSD(T)'s 0.78 (which uses the metal's measured sublimation), and optB88-vdW's is near it. So their growth, above all by the precursor alone, may be false or begin too cold. Any metal from the precursor by itself grows at this compound face's rates, though it would soon cover the face, so such growth may be false. In rev-vdW-DF2 NiCl2's dose is over 10,000 times its vapour pressure at 50 to 275 °C, so it would probably just condense there. The model doesn't let it, so any growth there may be false. ", "rev-vdW-DF2": 0.0, "r²SCAN+rVV10": 0.0, "optB88-vdW": 0.0, "RPBE": 0.0}, {"member": "NiCp(NO)", "note": "The precursor's carbon has no sink in the model's main runs, so any that stays shuts the face, and limits the growth by assumption. A lack of deposition by the precursor alone, or a window's upper end, is therefore no sign that it's stable. In the other limit, if its carbon can also become graphite with no barrier, which may be too easy, the precursor alone still stops up to 650 °C in rev-vdW-DF2. Other residues, or fragments that don't reach bare C, can still shut the face, so that is no sign of stability either. Near or below the simulated amounts of N* and O*, DFT's layers rebuild the face or react, so their saturation is unsure, and a real face may go on reacting.", "rev-vdW-DF2": 0.0, "r²SCAN+rVV10": 0.0, "optB88-vdW": 0.0, "RPBE": 0.0}, {"member": "NiCp2", "note": "The precursor's carbon has no sink in the model's main runs, so any that stays shuts the face, and limits the growth by assumption. A lack of deposition by the precursor alone, or a window's upper end, is therefore no sign that it's stable. In the other limit, if its carbon can also become graphite with no barrier, which may be too easy, the precursor alone first goes on depositing at 525 °C in rev-vdW-DF2. Only bare C atoms and chains become graphite, so any other fragments can jam the face, and delay that by over 100 K.", "rev-vdW-DF2": 0.0, "r²SCAN+rVV10": 0.0, "optB88-vdW": 0.0, "RPBE": 0.0}], "agreement": {"margin": 25.0, "all methods but RPBE": {"on_each_member's_sign": {"agree": 0, "disagree": 0, "too_close_to_tell": 14}, "on_each_pair's_order": {"agree": 0, "disagree": 0, "too_close_to_tell": 91}}, "all methods": {"on_each_member's_sign": {"agree": 0, "disagree": 0, "too_close_to_tell": 14}, "on_each_pair's_order": {"agree": 0, "disagree": 0, "too_close_to_tell": 91}}, "r²SCAN+rVV10 against rev-vdW-DF2": {"on_each_member's_sign": {"agree": 0, "disagree": 0, "too_close_to_tell": 14}, "on_each_pair's_order": {"agree": 0, "disagree": 0, "too_close_to_tell": 91}, "mean_difference": 0.0, "mean_absolute_difference_as_percent_of_the_mean_size": null, "mean_absolute_difference_in_changes_between_members_as_percent_of_their_mean_size": null}, "optB88-vdW against rev-vdW-DF2": {"on_each_member's_sign": {"agree": 0, "disagree": 0, "too_close_to_tell": 14}, "on_each_pair's_order": {"agree": 0, "disagree": 0, "too_close_to_tell": 91}, "mean_difference": 0.0, "mean_absolute_difference_as_percent_of_the_mean_size": null, "mean_absolute_difference_in_changes_between_members_as_percent_of_their_mean_size": null}, "RPBE against rev-vdW-DF2": {"on_each_member's_sign": {"agree": 0, "disagree": 0, "too_close_to_tell": 14}, "on_each_pair's_order": {"agree": 0, "disagree": 0, "too_close_to_tell": 91}, "mean_difference": 0.0, "mean_absolute_difference_as_percent_of_the_mean_size": null, "mean_absolute_difference_in_changes_between_members_as_percent_of_their_mean_size": null}}}]}